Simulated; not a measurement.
{"material": "amorphous Al₃₇Ta₃₂Si₃₁ oxide", "family": "silicate, aluminate and oxynitride glasses", "design": {"Al": 37, "Mg": 0, "Sr": 0, "La": 0, "Y": 0, "Sc": 0, "Ta": 32, "Ti": 0, "nitrogen": 0}, "nominal_atomic_percent": {"Al": 12.44, "Ta": 10.76, "Si": 10.42, "O": 66.39}, "method": "One small cell of this glass, which a learned potential quenched from the melt. r²SCAN in the DFT code relaxed the atoms without spin, in a cell whose volume the potential had set, and HSE06 was run on the result. A gap lies between a cell's highest filled and lowest empty levels at Γ, so tail and defect states count. The formation energy is from the elements' crystals and O₂ and N₂ molecules, with no correction. The quench is many orders of magnitude faster than any real melt's, and the glass has no hydrogen or pores, so a deposited film may be denser or lighter. This composition may crystallise or unmix when it is really melted.", "check_against_measurements": "None of these values has been checked against measurements.", "atoms_in_the_cell": {"Al": 10, "O": 53, "Si": 9, "Ta": 8}, "shows_crystalline_order": false, "formation_energy_ev_per_atom": -2.977, "r2scan_gap_ev": 3.463, "hse06_gap_ev": 4.596, "relaxation": {"converged": true, "steps": 9, "energy_change_ev": -0.37, "largest_force_left_ev_per_angstrom": 0.04}, "structure_from_the_learned_potential": {"cubic_cell_side_angstrom": 10.609, "positions_angstrom": {"Al": [[4.824, 3.182, 6.92], [7.047, 9.543, 8.379], [9.845, 3.627, 1.932], [5.219, 0.312, 10.466], [3.919, 9.343, 8.043], [9.425, 8.732, 10.325], [7.016, 7.628, 4.142], [1.772, 4.414, 0.911], [4.668, 9.357, 4.718], [3.799, 5.472, 7.904]], "O": [[5.703, 6.577, 4.647], [9.835, 10.255, 6.438], [3.755, 8.457, 3.454], [6.68, 5.754, 0.503], [1.669, 5.985, 0.301], [0.975, 4.231, 5.129], [9.064, 5.116, 1.565], [7.919, 2.095, 9.251], [2.193, 8.397, 0.958], [10.341, 1.087, 9.937], [9.56, 9.873, 1.138], [9.438, 10.597, 3.756], [2.298, 6.219, 8.238], [4.421, 4.862, 6.282], [4.594, 1.749, 9.794], [3.572, 8.203, 9.311], [8.521, 7.272, 0.095], [8.379, 9.881, 9.494], [4.113, 10.409, 1.097], [6.762, 0.472, 0.639], [8.971, 2.157, 1.503], [7.614, 7.1, 2.631], [6.581, 3.141, 6.762], [10.315, 3.208, 8.373], [3.96, 0.267, 4.061], [8.587, 8.236, 4.971], [6.447, 9.288, 4.426], [3.928, 3.729, 8.375], [5.993, 4.007, 4.335], [5.241, 6.031, 8.66], [3.996, 1.918, 6.139], [7.217, 10.33, 6.856], [7.183, 1.311, 4.367], [2.637, 2.538, 3.966], [2.001, 2.241, 9.268], [7.271, 7.818, 8.295], [10.007, 6.123, 4.391], [2.149, 9.869, 7.896], [8.696, 1.953, 6.251], [8.886, 4.429, 6.06], [7.926, 4.865, 8.505], [9.261, 3.585, 3.795], [1.167, 4.207, 2.575], [4.261, 9.116, 6.374], [1.766, 0.568, 5.428], [0.366, 3.452, 0.364], [3.252, 3.709, 0.405], [5.408, 9.971, 8.942], [0.693, 8.168, 5.517], [3.429, 5.02, 3.945], [10.438, 8.301, 3.047], [1.228, 10.465, 2.549], [0.256, 8.236, 9.491]], "Si": [[4.891, 5.201, 4.714], [8.014, 6.278, 1.332], [3.137, 1.342, 4.922], [10.085, 7.71, 4.507], [10.31, 9.873, 2.603], [0.455, 2.475, 9.635], [3.462, 2.832, 9.7], [2.099, 4.044, 3.934], [10.016, 4.61, 4.893]], "Ta": [[1.933, 7.416, 9.768], [6.949, 6.262, 9.263], [2.912, 9.542, 2.176], [8.093, 10.383, 5.238], [8.499, 3.14, 7.801], [7.554, 3.013, 4.972], [0.993, 9.827, 6.446], [8.491, 0.973, 0.137]]}}, "structure_relaxed_by_dft": {"cubic_cell_side_angstrom": 10.609, "positions_angstrom": {"Al": [[4.843, 3.22, 6.87], [6.989, 9.457, 8.427], [9.792, 3.608, 1.917], [5.167, 0.356, 10.426], [3.885, 9.353, 7.99], [9.409, 8.673, 10.301], [7.07, 7.749, 4.171], [1.754, 4.465, 0.876], [4.697, 9.4, 4.664], [3.751, 5.465, 7.918]], "O": [[5.745, 6.69, 4.681], [9.877, 10.321, 6.516], [3.857, 8.461, 3.376], [6.655, 5.762, 0.614], [1.493, 6.004, 0.241], [1.063, 4.224, 5.112], [9.046, 5.11, 1.608], [7.936, 1.96, 9.229], [2.272, 8.33, 0.919], [10.307, 1.04, 9.997], [9.511, 9.817, 1.158], [9.426, 10.528, 3.765], [2.241, 6.19, 8.234], [4.486, 4.942, 6.3], [4.611, 1.822, 9.742], [3.552, 8.177, 9.225], [8.518, 7.218, 0.096], [8.325, 9.815, 9.523], [4.038, 10.439, 1.024], [6.712, 0.521, 0.601], [8.903, 2.145, 1.505], [7.67, 7.153, 2.682], [6.607, 3.166, 6.762], [10.264, 3.132, 8.436], [3.931, 0.268, 3.968], [8.625, 8.269, 5.061], [6.489, 9.4, 4.408], [3.827, 3.69, 8.266], [6.078, 4.12, 4.376], [5.187, 5.846, 8.819], [4.074, 1.961, 6.03], [7.222, 10.148, 6.858], [7.184, 1.384, 4.341], [2.738, 2.605, 3.855], [1.979, 2.186, 9.293], [7.112, 7.721, 8.394], [10.02, 6.122, 4.548], [2.12, 9.902, 7.85], [8.6, 1.828, 6.243], [8.987, 4.273, 6.097], [7.896, 4.753, 8.622], [9.321, 3.6, 3.799], [1.264, 4.33, 2.571], [4.219, 9.162, 6.308], [1.786, 0.703, 5.373], [0.37, 3.399, 0.421], [3.229, 3.812, 0.297], [5.364, 10.005, 8.911], [0.74, 8.27, 5.456], [3.505, 5.098, 3.968], [10.391, 8.213, 3.03], [1.212, 10.358, 2.544], [0.255, 8.283, 9.449]], "Si": [[4.955, 5.306, 4.742], [8.015, 6.3, 1.386], [3.183, 1.394, 4.826], [10.096, 7.72, 4.544], [10.298, 9.795, 2.62], [0.44, 2.405, 9.691], [3.426, 2.85, 9.647], [2.186, 4.11, 3.9], [10.092, 4.575, 4.933]], "Ta": [[1.896, 7.416, 9.727], [6.89, 6.161, 9.364], [2.93, 9.502, 2.136], [8.171, 10.507, 5.342], [8.466, 3.074, 7.87], [7.582, 3.052, 4.96], [1.043, 9.926, 6.365], [8.49, 0.864, 0.218]]}}, "run_times": ["a learned potential's quench at 7 K/ps in LAMMPS, 4 melts to a run, 4 runs (399 to 401 atoms): 4,457 to 4,915 s each on 4 vCPUs (AMD EPYC).", "a learned potential's quench of 6 small cells in LAMMPS (77 atoms): 171 s on 4 vCPUs (AMD EPYC).", "r²SCAN relaxation, 6 runs (77 to 80 atoms): 36 to 76 s each on 16 vCPUs (AMD EPYC).", "r²SCAN single point, 6 runs (77 to 80 atoms): 6 to 15 s each on 16 vCPUs (AMD EPYC, Intel Xeon).", "HSE06 single point, 6 runs (77 to 80 atoms): 20 to 32 s each on 16 vCPUs (AMD EPYC, Intel Xeon)."]}